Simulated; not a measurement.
{"series": "Adsorption of ZrCp(NMe2)3 on rutile TiO₂(110)", "what_changes": "how the surface is ended", "about": "These values are gathered from the members' own records, and the series may have further members that aren't given here. A pair of members is compared in the methods that have both. The methods disagree on it if two put it in opposite orders, each by more than any stated margin, and it's otherwise too close to tell if one is within that margin. Signs are counted likewise. A percentage is null where the mean size is within the margin. Agreement between methods doesn't show that they're right.", "quantities": [{"quantity": "adsorption energy, in eV", "methods_and_checks": ["Plane-wave PAW DFT, with one adsorbate in a periodic slab's cell. A learned potential proposed the poses, r²SCAN+rVV10 relaxed the best, and the other functionals took its lowest structure, which they relaxed again on metals and left as it was elsewhere, so another form may be lower in them. Each value is for the lowest structure found in which the adsorbate stays whole, counted from the clean slab and the free adsorbate, and is negative for binding. A member that reacted in every start, or in effect in its lowest structure, is missing. Reactions weren't searched for and no barrier was calculated, so a member with no remark on a lower product may be only metastable too. Members can also differ in their cell, as each one's coverage shows, and unlike surfaces in their slab's thickness and in how fully they're ended."], "members": [{"member": "bare rutile TiO₂(110)", "note": "0.9 per nm²; N bonded to the surface's Ti at 2.16 Å; the search also met a lower product of a reaction, at -4.28 eV in r²SCAN+rVV10; its class is unchecked against measurements", "r²SCAN+rVV10": -1.52, "rev-vdW-DF2": -1.16, "RPBE-D3": -1.46, "HSE06-D3": -1.74, "ωB97M-V": -1.68}, {"member": "chlorinated rutile TiO₂(110), with 2.6 terminal Cl and 2.6 bridging Cl per nm²", "note": "0.9 per nm²; no bond to the surface; its class is unchecked against measurements; its own record has a doubt", "r²SCAN+rVV10": -1.37, "rev-vdW-DF2": -1.22, "RPBE-D3": -1.3, "HSE06-D3": -1.33}, {"member": "fluorinated rutile TiO₂(110), with 5.2 terminal F and 5.2 bridging F per nm²", "note": "0.9 per nm²; Zr bonded to the surface's F at 2.23 Å; counted from a metastable form of the clean slab; the search also met a lower product of a reaction, at -3.28 eV in r²SCAN+rVV10; that product may have a partly filled band, so its energy may depend more than usual on the coverage; its class is unchecked against measurements; its own record has a doubt", "r²SCAN+rVV10": -1.72, "rev-vdW-DF2": -1.36, "RPBE-D3": -1.44, "HSE06-D3": -1.39}], "agreement": {"margin": 0.05, "all methods": {"on_each_member's_sign": {"agree": 3, "disagree": 0}, "on_each_pair's_order": {"agree": 1, "disagree": 2}}, "rev-vdW-DF2 against r²SCAN+rVV10": {"on_each_member's_sign": {"agree": 3, "disagree": 0}, "on_each_pair's_order": {"agree": 2, "disagree": 1}, "mean_difference": 0.29, "mean_absolute_difference_as_percent_of_the_mean_size": 18.9, "mean_absolute_difference_in_changes_between_members_as_percent_of_their_mean_size": 60.0}, "RPBE-D3 against r²SCAN+rVV10": {"on_each_member's_sign": {"agree": 3, "disagree": 0}, "on_each_pair's_order": {"agree": 2, "disagree": 0, "too_close_to_tell": 1}, "mean_difference": 0.137, "mean_absolute_difference_as_percent_of_the_mean_size": 8.9, "mean_absolute_difference_in_changes_between_members_as_percent_of_their_mean_size": 62.9}, "HSE06-D3 against r²SCAN+rVV10": {"on_each_member's_sign": {"agree": 3, "disagree": 0}, "on_each_pair's_order": {"agree": 2, "disagree": 1}, "mean_difference": 0.05, "mean_absolute_difference_as_percent_of_the_mean_size": 12.8, "mean_absolute_difference_in_changes_between_members_as_percent_of_their_mean_size": 157.1}}}]}